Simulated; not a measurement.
{"material": "R3m InGaZnO₄(11-20) on P6₃/mmc Li₃As(0001)", "family": "junctions of semiconductors and insulators", "design": {"substrate": "Li3As", "film": "InGaZnO4", "fit": 1}, "method": "One abrupt interface between two stoichiometric slabs in vacuum, at 0 K, with the film strained to the substrate. Indices are on the axes of each space group's standard setting. Each crystal was relaxed beforehand in r²SCAN+rVV10 in VASP. The learned potential PET-MAD ranked its faces and endings, and with D3 chose the arrangement, and but for magnetic metals and some other magnets set the film's thinning and inner displacements and each slab's far face, which DFT holds as they are. r²SCAN+rVV10 in our DFT code (PAW, 480 eV, dipole correction) relaxed up to 6 Å on each side of the interface, and the same atoms of each slab alone, for up to three pairs of endings. The values are those of the pair with the highest work of separation less the cost of its two cuts, which is the potential's less what the bare slabs gain in DFT. Band edges are those of the unstrained bulk crystals in HSE06, plus any spin–orbit shift from r²SCAN in VASP, lined up by the atoms' potentials in each slab's middle, and followed to the interface along any field there.", "check_against_measurements": {"summary": "The valence offsets were compared with published measurements on 103 pairs, whatever face was measured, and the conduction offsets on 40, many of them derived from measured gaps. They were 0.91 and 0.93 eV off (root mean square). Half of the valence offsets were within 0.38 eV, but 19 missed by over 1 eV, and the worst by 3.9 eV. Sorted afterwards, those with a face that is said to be made neutral by a partly filled plane, or with a warning of a field, did no better than predicting no change, and those with a gap of over 6 eV were about 1.2 eV off. The work and the dipole are unchecked. About a fifth of the library was added after this comparison: most of its magnets, ordered alloys and semimetals, every crystal of over 24 atoms, and those with Pr, Nd or a noble gas.", "properties": {"valence offset": {"bar": "missed, with a mean error in a change of 0.92 eV, against a bar of 0.35 and 1.76 for predicting no change", "least_change_taken_as_resolved": "0.95 eV"}, "conduction offset": {"bar": "missed, with a mean error in a change of 0.70 eV, against a bar of 0.35 and 1.42 for predicting no change", "least_change_taken_as_resolved": "0.95 eV"}}}, "known_limit": "Our DFT code often warns that a k-mesh, which is shifted off Γ, lacks the crystal's symmetry. For 107 bulk crystals with that warning, the HSE06 gaps were within 0.1 eV of VASP's. Its effect on the slabs is untested.", "warnings": ["InGaZnO₄ is a small ordered cell, which stands for a crystal whose mixed atoms are usually disordered. Its gap and band edges may differ from a random one's by a few tenths of an eV.", "Nothing tests how far the two crystals would react in time, or whether this interface could be grown. Other faces, endings or oxygen contents can give very different values."], "caution": "Some of these results are doubtful; see the notes after them.", "substrate": {"formula": "Li3As", "space_group": "P6_3/mmc", "lattice_lengths_A": [4.345, 4.345, 7.748], "face": "(0001)", "cells_in_the_ending": 1, "outer_planes_before_relaxing": "Li, LiAs at 1.3 Å, Li at 2.6 Å", "on_the_relaxed_bare_face": "each element's outermost atom lies at a depth of 0.0 Å for Li and 1.1 Å for As", "hse06_gap_eV": 1.08, "r2scan_rvv10_gap_without_spin_orbit_coupling_eV": 0.99, "spin_orbit_coupling_included": true, "bare_ionisation_energy_eV": 3.24, "bare_electron_affinity_eV": 2.16}, "film": {"formula": "InGaZnO4", "space_group": "R3m", "lattice_lengths_A": [3.31, 3.31, 25.721], "face": "(11-20)", "cells_in_the_ending": 1, "outer_planes_before_relaxing": "InGaZnO₄, InGaZnO₄ at 1.7 Å", "on_the_relaxed_bare_face": "each element's outermost atom lies at a depth of 0.0 Å for O, 0.3 Å for In, 0.3 Å for Ga and 0.4 Å for Zn", "note": "The lattice lengths are the unstrained crystal's, and the bare levels the strained film's.", "hse06_gap_eV": 2.99, "r2scan_rvv10_gap_without_spin_orbit_coupling_eV": 1.71, "spin_orbit_coupling_included": true, "bare_ionisation_energy_eV": 7.17, "bare_electron_affinity_eV": 4.18}, "fit": "2 cells of InGaZnO₄(11-20) on 6 of Li₃As(0001), with [1-10-1] along [11-20], in 98.1 Å² and 298 atoms; the film is strained by +1.5% and −1.7% in the plane and +0.3% along its normal", "values": {"valence_offset_eV": -2.47, "conduction_offset_eV": -0.56, "work_of_separation_J_per_m2": 1.57, "shortest_distance_across_A": 1.76, "interface_dipole_eV": 1.45, "alignment": "staggered (type II), with the lower conduction edge in InGaZnO₄ and the higher valence edge in Li₃As"}, "standard_errors": {"valence_offset_eV": 0.2, "conduction_offset_eV": 0.2, "interface_dipole_eV": 0.2}, "definitions": {"valence_offset_eV": "The film's valence edge less the substrate's.", "conduction_offset_eV": "The film's conduction edge less the substrate's.", "work_of_separation_J_per_m2": "The energy to part the interface into two relaxed slabs, with the film still strained.", "shortest_distance_across_A": "The shortest distance between an atom of the substrate and one of the film.", "interface_dipole_eV": "How far joining raises the film's levels against the substrate's, from where a common vacuum level puts them.", "standard_errors": "Rough allowances for tied endings, a field in a slab, charge in r²SCAN's bands or a semimetal's gap on the k-mesh. They aren't statistical, and leave out the method's own error."}, "search": ["the learned potential PET-MAD, with D3's dispersion, relaxed 32 placings, and has a work of separation of 1.74 J/m² for this one", "Li₃As ends, before relaxing and in one cell of its face, in Li, LiAs at 1.3 Å, Li at 2.6 Å", "InGaZnO₄ ends, before relaxing and in one cell of its face, in InGaZnO₄, InGaZnO₄ at 1.7 Å"], "other_endings": [], "bonding": "shortest distance across 1.76 Å (O–Li, the film's atom first); contacts within 1.17 times their covalent radii and 0.7 Å of both atoms' shortest: O–Li 10.2 per nm² at 1.76–2.13 Å, Zn–Li 2.0 per nm² at 2.40–2.84 Å, Zn–As 1.0 per nm² at 2.65 Å, In–As 2.0 per nm² at 2.67–2.80 Å, Ga–As 2.0 per nm² at 2.67–2.71 Å, In–Li 1.0 per nm² at 3.02 Å", "structure": {"cell_A": [[-8.69, 0.0, 0.0], [2.172, -11.289, 0.0], [0.0, 0.0, 53.76]], "symbols": "Li Li As Li Li Li As Li Li Li As Li Li Li As Li Li Li As Li Li Li As Li Li Li As Li Li Li As Li Li Li As Li Li Li As Li Li Li As Li Li Li As Li Li Li As Li Li Li As Li Li Li As Li Li Li As Li Li Li As Li Li Li As Li Li Li As Li Li Li As Li Li Li As Li Li Li As Li Li Li As Li Li Li As Li Li Li As Li Li Li As Li Li Li As Li Li Li As Li Li Li As Li Li Li As Li Li Li As Li Li Li As Li Li Li As Li Li Li As Li Li Li As Li Li Li As Li Zn In Ga O O O O Zn In Ga O O O O Zn In Ga O O O O Zn In Ga O O O O Zn In Ga O O O O Zn In Ga O O O O Zn In Ga O O O O Zn In Ga O O O O Zn In Ga O O O O Zn In Ga O O O O Zn In Ga O O O O Zn In Ga O O O O Zn In Ga O O O O Zn In Ga O O O O Zn In Ga O O O O Zn In Ga O O O O Zn In Ga O O O O Zn In Ga O O O O Zn In Ga O O O O Zn In Ga O O O O Zn In Ga O O O O Zn In Ga O O O O", "substrate_atoms": 144, "positions_from_the_learned_potential_A": [[-2.17, -6.27, 7.01], [-4.35, -7.53, 8.28], [-4.34, -5.02, 8.16], [-2.18, -6.27, 9.5], [-4.35, -5.02, 10.77], [-4.34, -7.53, 12.04], [-2.17, -6.27, 12.04], [-4.34, -5.02, 13.33], [-2.17, -6.27, 14.63], [-4.34, -7.53, 15.92], [-4.34, -5.02, 15.92], [-2.17, -6.27, 17.2], [-4.34, -5.02, 18.51], [-4.34, -7.53, 19.79], [-2.17, -6.27, 19.79], [-4.34, -5.02, 21.08], [-2.17, -6.27, 22.38], [-4.34, -7.53, 23.67], [-4.34, -5.02, 23.67], [-2.13, -6.31, 24.92], [-4.46, -5.06, 26.27], [-4.39, -7.6, 28.03], [-2.01, -6.15, 27.42], [-4.11, -5.0, 28.72], [-4.34, -2.51, 7.01], [-6.52, -3.76, 8.28], [-6.52, -1.25, 8.16], [-4.35, -2.51, 9.5], [-6.52, -1.25, 10.77], [-6.52, -3.76, 12.04], [-4.34, -2.51, 12.04], [-6.52, -1.25, 13.33], [-4.34, -2.51, 14.63], [-6.52, -3.76, 15.92], [-6.52, -1.25, 15.92], [-4.34, -2.51, 17.2], [-6.52, -1.25, 18.51], [-6.52, -3.76, 19.79], [-4.34, -2.51, 19.79], [-6.52, -1.25, 21.08], [-4.34, -2.51, 22.38], [-6.52, -3.76, 23.67], [-6.52, -1.25, 23.67], [-4.41, -2.51, 24.91], [-6.48, -1.29, 26.43], [-6.5, -3.46, 28.29], [-4.3, -2.67, 27.42], [-4.11, -10.66, 29.74], [-6.52, -6.27, 7.01], [-0.0, -7.53, 8.28], [0.0, -5.02, 8.16], [-6.52, -6.27, 9.5], [-0.0, -5.02, 10.77], [0.0, -7.53, 12.04], [-6.52, -6.27, 12.04], [0.0, -5.02, 13.33], [-6.52, -6.27, 14.63], [0.0, -7.53, 15.92], [0.0, -5.02, 15.92], [-6.52, -6.27, 17.2], [0.0, -5.02, 18.51], [0.0, -7.53, 19.79], [-6.52, -6.27, 19.79], [0.0, -5.02, 21.08], [-6.52, -6.27, 22.38], [0.0, -7.53, 23.67], [0.0, -5.02, 23.67], [-6.5, -6.32, 24.88], [0.2, -4.99, 26.17], [0.08, -7.56, 27.34], [-6.47, -6.2, 27.48], [0.09, -4.8, 28.48], [0.0, -2.51, 7.01], [-2.17, -3.76, 8.28], [-2.17, -1.25, 8.16], [-0.0, -2.51, 9.5], [-2.18, -1.25, 10.77], [-2.17, -3.76, 12.04], [0.0, -2.51, 12.04], [-2.17, -1.25, 13.33], [0.0, -2.51, 14.63], [-2.17, -3.76, 15.92], [-2.17, -1.25, 15.92], [0.0, -2.51, 17.2], [-2.17, -1.25, 18.51], [-2.17, -3.76, 19.79], [0.0, -2.51, 19.79], [-2.17, -1.25, 21.08], [0.0, -2.51, 22.38], [-2.17, -3.76, 23.67], [-2.17, -1.25, 23.67], [0.02, -2.38, 24.89], [-2.37, -1.13, 26.34], [-2.15, -3.81, 26.65], [-0.04, -2.48, 27.37], [-2.2, -2.45, 28.63], [0.0, -10.03, 7.01], [-4.35, -0.0, 8.28], [-2.17, -8.78, 8.16], [-0.0, -10.04, 9.5], [-2.18, -8.78, 10.77], [-4.34, 0.0, 12.04], [0.0, -10.03, 12.04], [-2.17, -8.78, 13.33], [0.0, -10.03, 14.63], [-4.34, 0.0, 15.92], [-2.17, -8.78, 15.92], [0.0, -10.03, 17.2], [-2.17, -8.78, 18.51], [-4.34, 0.0, 19.79], [0.0, -10.03, 19.79], [-2.17, -8.78, 21.08], [0.0, -10.03, 22.38], [-4.34, 0.0, 23.67], [-2.17, -8.78, 23.67], [-0.0, -10.02, 24.95], [-2.31, -8.94, 26.25], [-4.52, -0.14, 28.05], [-0.17, -10.08, 27.52], [-1.81, -8.6, 28.71], [-4.34, -10.03, 7.01], [-0.0, -0.0, 8.28], [-6.52, -8.78, 8.16], [-4.35, -10.04, 9.5], [-6.52, -8.78, 10.77], [0.0, 0.0, 12.04], [-4.34, -10.03, 12.04], [-6.52, -8.78, 13.33], [-4.34, -10.03, 14.63], [0.0, 0.0, 15.92], [-6.52, -8.78, 15.92], [-4.34, -10.03, 17.2], [-6.52, -8.78, 18.51], [0.0, 0.0, 19.79], [-4.34, -10.03, 19.79], [-6.52, -8.78, 21.08], [-4.34, -10.03, 22.38], [0.0, 0.0, 23.67], [-6.52, -8.78, 23.67], [-4.36, -10.12, 24.87], [-6.29, -8.7, 26.28], [-0.1, -0.01, 27.37], [-4.38, -10.06, 27.32], [-6.43, -9.44, 28.87], [-5.02, -2.14, 46.38], [-7.29, -7.0, 46.48], [-1.44, -5.85, 46.47], [-0.8, -7.61, 46.59], [-3.25, -6.04, 46.7], [0.3, -5.22, 46.75], [-6.79, -2.68, 46.64], [-4.13, -5.2, 45.07], [-7.44, -4.09, 45.08], [-2.07, -2.89, 44.99], [-1.73, -4.75, 44.92], [-4.02, -3.21, 45.1], [0.93, -8.18, 44.75], [-6.07, -5.74, 45.07], [-4.66, -2.41, 43.32], [-6.81, -6.92, 43.31], [-1.5, -5.69, 43.3], [-1.26, -7.58, 43.32], [-3.47, -6.06, 43.37], [0.42, -5.3, 43.35], [-6.54, -2.97, 43.34], [-4.13, -5.25, 41.68], [-7.43, -4.12, 41.68], [-2.04, -2.86, 41.68], [-1.7, -4.74, 41.68], [-3.96, -3.27, 41.68], [0.94, -8.09, 41.68], [-6.03, -5.78, 41.68], [-4.68, -2.42, 40.02], [-6.89, -6.94, 40.02], [-1.5, -5.68, 40.02], [-1.15, -7.56, 40.02], [-3.42, -6.09, 40.02], [0.4, -5.27, 40.02], [-6.58, -2.96, 40.02], [-4.13, -5.25, 38.36], [-7.43, -4.12, 38.36], [-2.04, -2.86, 38.36], [-1.7, -4.74, 38.36], [-3.96, -3.27, 38.36], [0.94, -8.09, 38.36], [-6.03, -5.78, 38.36], [-4.68, -2.42, 36.7], [-6.89, -6.94, 36.7], [-1.5, -5.68, 36.7], [-1.15, -7.56, 36.7], [-3.42, -6.09, 36.7], [0.4, -5.27, 36.7], [-6.58, -2.96, 36.7], [-4.13, -5.25, 35.04], [-7.43, -4.12, 35.04], [-2.04, -2.86, 35.04], [-1.7, -4.74, 35.04], [-3.96, -3.27, 35.04], [0.94, -8.09, 35.04], [-6.03, -5.78, 35.04], [-4.68, -2.44, 33.4], [-6.95, -6.92, 33.38], [-1.51, -5.65, 33.37], [-1.12, -7.53, 33.4], [-3.45, -6.09, 33.38], [0.38, -5.24, 33.35], [-6.57, -2.96, 33.37], [-4.18, -5.09, 31.82], [-7.46, -4.09, 31.67], [-2.1, -2.82, 31.73], [-1.85, -4.72, 31.73], [-4.04, -3.12, 31.62], [0.93, -8.06, 31.63], [-6.07, -5.72, 31.72], [-4.77, -2.21, 29.98], [-6.87, -6.81, 30.07], [-1.66, -5.84, 30.07], [-1.52, -7.7, 30.25], [-3.61, -5.99, 30.15], [0.19, -5.37, 30.18], [-6.65, -2.86, 30.08], [-3.93, -7.78, 46.38], [-8.38, -1.35, 46.48], [-2.53, -0.21, 46.47], [-1.89, -1.97, 46.59], [-4.34, -0.4, 46.7], [1.39, -10.87, 46.75], [-5.71, -8.32, 46.64], [-3.05, -10.85, 45.07], [-6.35, -9.74, 45.08], [-0.98, -8.54, 44.99], [-0.65, -10.4, 44.92], [-2.93, -8.85, 45.1], [-0.16, -2.53, 44.75], [-7.15, -0.1, 45.07], [-3.57, -8.05, 43.32], [-7.9, -1.28, 43.31], [-2.58, -0.04, 43.3], [-2.35, -1.94, 43.32], [-4.56, -0.41, 43.37], [1.5, -10.95, 43.35], [-5.45, -8.62, 43.34], [-3.05, -10.89, 41.68], [-6.34, -9.77, 41.68], [-0.96, -8.5, 41.68], [-0.61, -10.38, 41.68], [-2.88, -8.91, 41.68], [-0.14, -2.44, 41.68], [-7.12, -0.14, 41.68], [-3.59, -8.07, 40.02], [-7.97, -1.3, 40.02], [-2.59, -0.03, 40.02], [-2.24, -1.92, 40.02], [-4.51, -0.45, 40.02], [1.49, -10.91, 40.02], [-5.49, -8.61, 40.02], [-3.05, -10.89, 38.36], [-6.34, -9.77, 38.36], [-0.96, -8.5, 38.36], [-0.61, -10.38, 38.36], [-2.88, -8.91, 38.36], [-0.14, -2.44, 38.36], [-7.12, -0.14, 38.36], [-3.59, -8.07, 36.7], [-7.97, -1.3, 36.7], [-2.59, -0.03, 36.7], [-2.24, -1.92, 36.7], [-4.51, -0.45, 36.7], [1.49, -10.91, 36.7], [-5.49, -8.61, 36.7], [-3.05, -10.89, 35.04], [-6.34, -9.77, 35.04], [-0.96, -8.5, 35.04], [-0.61, -10.38, 35.04], [-2.88, -8.91, 35.04], [-0.14, -2.44, 35.04], [-7.12, -0.14, 35.04], [-3.68, -8.04, 33.51], [-7.94, -1.29, 33.36], [-2.55, -0.05, 33.39], [-2.26, -1.92, 33.4], [-4.48, -0.48, 33.43], [1.52, -10.94, 33.36], [-5.55, -8.58, 33.36], [-3.0, -10.98, 31.83], [-6.36, -9.76, 31.7], [-0.96, -8.53, 31.8], [-0.55, -10.38, 31.73], [-2.93, -9.03, 31.97], [-0.17, -2.49, 31.79], [-7.1, -0.13, 31.52], [-3.69, -7.84, 30.69], [-8.33, -1.49, 29.98], [-0.34, -11.17, 29.97], [-2.11, -1.71, 30.21], [-4.51, -0.21, 29.99], [1.61, -10.84, 29.97], [-5.43, -8.47, 30.15]], "relaxed_positions_A": [[-2.17, -6.27, 7.01], [-4.35, -7.53, 8.28], [-4.34, -5.02, 8.16], [-2.18, -6.27, 9.5], [-4.35, -5.02, 10.77], [-4.34, -7.53, 12.04], [-2.17, -6.27, 12.04], [-4.34, -5.02, 13.33], [-2.17, -6.27, 14.63], [-4.34, -7.53, 15.92], [-4.34, -5.02, 15.92], [-2.17, -6.27, 17.2], [-4.34, -5.02, 18.51], [-4.34, -7.53, 19.79], [-2.17, -6.27, 19.79], [-4.34, -5.02, 21.08], [-2.17, -6.27, 22.38], [-4.34, -7.53, 23.67], [-4.34, -5.02, 23.67], [-2.13, -6.31, 24.93], [-4.47, -5.04, 26.28], [-4.36, -7.59, 27.99], [-2.02, -6.16, 27.45], [-4.11, -5.0, 28.75], [-4.34, -2.51, 7.01], [-6.52, -3.76, 8.28], [-6.52, -1.25, 8.16], [-4.35, -2.51, 9.5], [-6.52, -1.25, 10.77], [-6.52, -3.76, 12.04], [-4.34, -2.51, 12.04], [-6.52, -1.25, 13.33], [-4.34, -2.51, 14.63], [-6.52, -3.76, 15.92], [-6.52, -1.25, 15.92], [-4.34, -2.51, 17.2], [-6.52, -1.25, 18.51], [-6.52, -3.76, 19.79], [-4.34, -2.51, 19.79], [-6.52, -1.25, 21.08], [-4.34, -2.51, 22.38], [-6.52, -3.76, 23.67], [-6.52, -1.25, 23.67], [-4.41, -2.51, 24.92], [-6.46, -1.28, 26.46], [-6.51, -3.47, 28.33], [-4.31, -2.66, 27.45], [-4.13, -10.59, 29.8], [-6.52, -6.27, 7.01], [-0.0, -7.53, 8.28], [0.0, -5.02, 8.16], [-6.52, -6.27, 9.5], [-0.0, -5.02, 10.77], [0.0, -7.53, 12.04], [-6.52, -6.27, 12.04], [0.0, -5.02, 13.33], [-6.52, -6.27, 14.63], [0.0, -7.53, 15.92], [0.0, -5.02, 15.92], [-6.52, -6.27, 17.2], [0.0, -5.02, 18.51], [0.0, -7.53, 19.79], [-6.52, -6.27, 19.79], [0.0, -5.02, 21.08], [-6.52, -6.27, 22.38], [0.0, -7.53, 23.67], [0.0, -5.02, 23.67], [-6.5, -6.34, 24.89], [0.22, -4.96, 26.18], [0.09, -7.55, 27.34], [-6.47, -6.2, 27.54], [0.08, -4.83, 28.51], [0.0, -2.51, 7.01], [-2.17, -3.76, 8.28], [-2.17, -1.25, 8.16], [-0.0, -2.51, 9.5], [-2.18, -1.25, 10.77], [-2.17, -3.76, 12.04], [0.0, -2.51, 12.04], [-2.17, -1.25, 13.33], [0.0, -2.51, 14.63], [-2.17, -3.76, 15.92], [-2.17, -1.25, 15.92], [0.0, -2.51, 17.2], [-2.17, -1.25, 18.51], [-2.17, -3.76, 19.79], [0.0, -2.51, 19.79], [-2.17, -1.25, 21.08], [0.0, -2.51, 22.38], [-2.17, -3.76, 23.67], [-2.17, -1.25, 23.67], [0.03, -2.37, 24.91], [-2.38, -1.13, 26.37], [-2.16, -3.82, 26.68], [-0.04, -2.49, 27.42], [-2.2, -2.46, 28.69], [0.0, -10.03, 7.01], [-4.35, -0.0, 8.28], [-2.17, -8.78, 8.16], [-0.0, -10.04, 9.5], [-2.18, -8.78, 10.77], [-4.34, 0.0, 12.04], [0.0, -10.03, 12.04], [-2.17, -8.78, 13.33], [0.0, -10.03, 14.63], [-4.34, 0.0, 15.92], [-2.17, -8.78, 15.92], [0.0, -10.03, 17.2], [-2.17, -8.78, 18.51], [-4.34, 0.0, 19.79], [0.0, -10.03, 19.79], [-2.17, -8.78, 21.08], [0.0, -10.03, 22.38], [-4.34, 0.0, 23.67], [-2.17, -8.78, 23.67], [-0.0, -10.02, 24.96], [-2.3, -8.98, 26.27], [-4.52, -0.13, 28.09], [-0.15, -10.07, 27.57], [-1.8, -8.58, 28.74], [-4.34, -10.03, 7.01], [-0.0, -0.0, 8.28], [-6.52, -8.78, 8.16], [-4.35, -10.04, 9.5], [-6.52, -8.78, 10.77], [0.0, 0.0, 12.04], [-4.34, -10.03, 12.04], [-6.52, -8.78, 13.33], [-4.34, -10.03, 14.63], [0.0, 0.0, 15.92], [-6.52, -8.78, 15.92], [-4.34, -10.03, 17.2], [-6.52, -8.78, 18.51], [0.0, 0.0, 19.79], [-4.34, -10.03, 19.79], [-6.52, -8.78, 21.08], [-4.34, -10.03, 22.38], [0.0, 0.0, 23.67], [-6.52, -8.78, 23.67], [-4.36, -10.12, 24.88], [-6.3, -8.73, 26.3], [-0.08, -0.02, 27.41], [-4.38, -10.05, 27.35], [-6.41, -9.44, 28.91], [-5.02, -2.13, 46.42], [-7.29, -6.99, 46.53], [-1.44, -5.85, 46.51], [-0.8, -7.6, 46.64], [-3.25, -6.04, 46.75], [0.3, -5.22, 46.79], [-6.79, -2.67, 46.69], [-4.13, -5.2, 45.12], [-7.44, -4.09, 45.12], [-2.07, -2.89, 45.03], [-1.73, -4.74, 44.96], [-4.02, -3.2, 45.14], [0.93, -8.17, 44.8], [-6.07, -5.74, 45.12], [-4.66, -2.4, 43.36], [-6.81, -6.92, 43.35], [-1.5, -5.68, 43.35], [-1.26, -7.57, 43.37], [-3.47, -6.05, 43.41], [0.42, -5.3, 43.39], [-6.54, -2.97, 43.38], [-4.13, -5.24, 41.72], [-7.43, -4.11, 41.72], [-2.04, -2.85, 41.72], [-1.7, -4.73, 41.72], [-3.96, -3.26, 41.72], [0.94, -8.08, 41.72], [-6.03, -5.78, 41.72], [-4.67, -2.42, 40.06], [-6.89, -6.94, 40.06], [-1.5, -5.67, 40.06], [-1.15, -7.56, 40.06], [-3.42, -6.09, 40.06], [0.4, -5.26, 40.06], [-6.58, -2.96, 40.06], [-4.13, -5.24, 38.4], [-7.43, -4.11, 38.4], [-2.04, -2.85, 38.4], [-1.7, -4.73, 38.4], [-3.96, -3.26, 38.4], [0.94, -8.08, 38.4], [-6.03, -5.78, 38.4], [-4.67, -2.42, 36.74], [-6.89, -6.94, 36.74], [-1.5, -5.67, 36.74], [-1.15, -7.56, 36.74], [-3.42, -6.09, 36.74], [0.4, -5.26, 36.74], [-6.58, -2.96, 36.74], [-4.13, -5.24, 35.08], [-7.43, -4.11, 35.08], [-2.04, -2.85, 35.08], [-1.7, -4.73, 35.08], [-3.96, -3.26, 35.08], [0.94, -8.08, 35.08], [-6.03, -5.78, 35.08], [-4.7, -2.44, 33.43], [-6.95, -6.91, 33.41], [-1.51, -5.64, 33.41], [-1.12, -7.52, 33.45], [-3.45, -6.09, 33.43], [0.38, -5.23, 33.41], [-6.58, -2.96, 33.42], [-4.19, -5.07, 31.86], [-7.46, -4.09, 31.71], [-2.1, -2.8, 31.78], [-1.85, -4.7, 31.79], [-4.04, -3.1, 31.66], [0.93, -8.06, 31.67], [-6.06, -5.72, 31.76], [-4.79, -2.2, 30.02], [-6.86, -6.83, 30.11], [-1.66, -5.83, 30.12], [-1.54, -7.7, 30.3], [-3.6, -5.97, 30.21], [0.19, -5.37, 30.23], [-6.65, -2.86, 30.12], [-3.93, -7.77, 46.42], [-8.38, -1.34, 46.53], [-2.53, -0.2, 46.51], [-1.89, -1.96, 46.64], [-4.34, -0.39, 46.75], [1.39, -10.86, 46.79], [-5.71, -8.32, 46.69], [-3.05, -10.84, 45.12], [-6.35, -9.73, 45.12], [-0.98, -8.53, 45.03], [-0.65, -10.39, 44.96], [-2.93, -8.85, 45.14], [-0.16, -2.53, 44.8], [-7.15, -0.09, 45.12], [-3.57, -8.04, 43.36], [-7.9, -1.27, 43.35], [-2.58, -0.04, 43.35], [-2.34, -1.93, 43.37], [-4.56, -0.4, 43.41], [1.5, -10.94, 43.39], [-5.45, -8.61, 43.38], [-3.04, -10.88, 41.72], [-6.34, -9.76, 41.72], [-0.96, -8.5, 41.72], [-0.61, -10.38, 41.72], [-2.88, -8.91, 41.72], [-0.14, -2.44, 41.72], [-7.12, -0.13, 41.72], [-3.59, -8.06, 40.06], [-7.97, -1.29, 40.06], [-2.59, -0.03, 40.06], [-2.24, -1.91, 40.06], [-4.51, -0.44, 40.06], [1.49, -10.9, 40.06], [-5.49, -8.6, 40.06], [-3.04, -10.88, 38.4], [-6.34, -9.76, 38.4], [-0.96, -8.5, 38.4], [-0.61, -10.38, 38.4], [-2.88, -8.91, 38.4], [-0.14, -2.44, 38.4], [-7.12, -0.13, 38.4], [-3.59, -8.06, 36.74], [-7.97, -1.29, 36.74], [-2.59, -0.03, 36.74], [-2.24, -1.91, 36.74], [-4.51, -0.44, 36.74], [1.49, -10.9, 36.74], [-5.49, -8.6, 36.74], [-3.04, -10.88, 35.08], [-6.34, -9.76, 35.08], [-0.96, -8.5, 35.08], [-0.61, -10.38, 35.08], [-2.88, -8.91, 35.08], [-0.14, -2.44, 35.08], [-7.12, -0.13, 35.08], [-3.69, -8.04, 33.56], [-7.92, -1.29, 33.39], [-2.55, -0.04, 33.43], [-2.26, -1.92, 33.45], [-4.47, -0.47, 33.48], [1.52, -10.93, 33.41], [-5.56, -8.58, 33.42], [-2.99, -10.99, 31.87], [-6.36, -9.76, 31.75], [-0.97, -8.53, 31.85], [-0.55, -10.37, 31.78], [-2.93, -9.03, 32.03], [-0.17, -2.48, 31.84], [-7.1, -0.14, 31.59], [-3.68, -7.83, 30.73], [-8.34, -1.49, 30.01], [-0.34, -11.16, 30.01], [-2.11, -1.7, 30.27], [-4.51, -0.19, 30.03], [1.61, -10.83, 30.01], [-5.4, -8.49, 30.21]], "largest_force_eV_per_A": 0.045}, "notes_on_the_results": {"warnings": ["In r²SCAN's narrower gaps the two crystals' bands overlap, so charge that passes between them may make the offsets too small.", "The joined cell has rearranged, moving an atom of Li in Li₃As by 2.2 Å, and another search could end elsewhere."]}, "run_times": ["structure search with the learned potential PET-MAD and D3 (298 atoms): 935 s on 16 vCPUs (AMD EPYC).", "r²SCAN+rVV10 potentials and edges of a bulk crystal in our DFT code, 2 runs (7 to 8 atoms): 4 to 7 s each on 16 vCPUs (AMD EPYC).", "HSE06 band edges of a bulk crystal in our DFT code, 2 runs (7 to 8 atoms): 6 to 10 s each on 16 vCPUs (AMD EPYC).", "r²SCAN+rVV10 relaxation of a slab in our DFT code, 3 runs (144 to 298 atoms): 45 to 596 s each on 16 vCPUs (AMD EPYC, Intel Xeon).", "r²SCAN+rVV10 single point of a slab in our DFT code, 3 runs (144 to 298 atoms): 50 to 734 s each on 16 vCPUs (Intel Xeon)."]}